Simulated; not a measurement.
{"series": "Ordered monolayers: R = 11-hydroxyundecyl; R–COOH → RCOO* + ½ H₂", "what_changes": "the face", "about": "These values are gathered from the members' own records, and the series may have further members that aren't given here. A pair of members is compared in the methods that have both. The methods disagree on it if two put it in opposite orders, each by more than any stated margin, and it's otherwise too close to tell if one is within that margin. Signs are counted likewise. A percentage is null where the mean size is within the margin. Agreement between methods doesn't show that they're right.", "quantities": [{"quantity": "the energy of the equation, per molecule, in eV"}, {"quantity": "the change of work function, in eV", "methods_and_checks": ["Plane-wave PAW DFT in VASP 6.6.1, at 0 K with no vibrations. rev-vdW-DF2 relaxed the structures, and r²SCAN+rVV10, optB88-vdW and BEEF-vdW are single points on those. Each member's value is that of its density nearest to close packing, of up to three, leaving out any so crowded that a sparser layer is over 0.1 eV lower per molecule and lower even per area, and if possible any with an unbound molecule. Its note gives that density, which also moves its values. These calculations missed our marks against measured monolayers, as their changes of work function are off by 69 to 87%, mostly too negative, and their energies are unchecked. A second, harder search of 55 random layers found a packing over 0.1 eV lower for 3 of them, by up to 0.3 eV (16%). It moved their changes of work function, which depend strongly on the packing, by about 0.14 eV (12%) on average, and by up to 1.6 eV."], "members": [{"member": "bare Ag(111)", "note": "At 4.63 molecules per nm².", "rev-vdW-DF2": 0.05, "r²SCAN+rVV10": 0.12, "optB88-vdW": 0.06, "BEEF-vdW": 0.29}, {"member": "bare Al(111)", "note": "At 4.84 molecules per nm². This slab is thin: in single points with six more planes, three layers bound 0.05 to 0.14 eV (3 to 4%) more weakly, and their changes of work function were up to 0.1 eV (8%) more negative. ", "rev-vdW-DF2": -2.46, "r²SCAN+rVV10": -2.64, "optB88-vdW": -2.4, "BEEF-vdW": -2.32}, {"member": "bare Au(111)", "note": "At 4.58 molecules per nm².", "rev-vdW-DF2": -0.53, "r²SCAN+rVV10": -0.39, "optB88-vdW": -0.46, "BEEF-vdW": -0.25}, {"member": "bare Co(0001)", "note": "At 4.76 molecules per nm².", "rev-vdW-DF2": -2.22, "r²SCAN+rVV10": -2.25, "optB88-vdW": -2.15, "BEEF-vdW": -1.98}, {"member": "bare Ir(111)", "note": "At 4.49 molecules per nm². ", "rev-vdW-DF2": -2.32, "r²SCAN+rVV10": -2.33, "optB88-vdW": -2.26, "BEEF-vdW": -2.14}, {"member": "bare Mo(110)", "note": "At 4.77 molecules per nm². A carboxylate has bent over, and binds through its carbon too, with two single C–O bonds. Its dipole is unlike the upright form's.", "rev-vdW-DF2": -0.31, "r²SCAN+rVV10": -0.35, "optB88-vdW": -0.23, "BEEF-vdW": -0.11}, {"member": "bare Ni(111)", "note": "At 4.81 molecules per nm².", "rev-vdW-DF2": -2.23, "r²SCAN+rVV10": -2.11, "optB88-vdW": -2.16, "BEEF-vdW": -2.0}, {"member": "bare NiAl(110)", "note": "At 4.33 molecules per nm².", "rev-vdW-DF2": -1.54, "r²SCAN+rVV10": -1.71, "optB88-vdW": -1.51, "BEEF-vdW": -1.46}, {"member": "bare Pt(111)", "note": "At 5.00 molecules per nm².", "rev-vdW-DF2": -2.93, "r²SCAN+rVV10": -2.94, "optB88-vdW": -2.86, "BEEF-vdW": -2.69}, {"member": "bare Rh(111)", "note": "At 4.60 molecules per nm².", "rev-vdW-DF2": -2.2, "r²SCAN+rVV10": -2.15, "optB88-vdW": -2.14, "BEEF-vdW": -1.96}, {"member": "bare Ru(0001)", "note": "At 4.54 molecules per nm².", "rev-vdW-DF2": -1.88, "r²SCAN+rVV10": -1.9, "optB88-vdW": -1.82, "BEEF-vdW": -1.66}, {"member": "bare RuAl(110)", "note": "At 5.32 molecules per nm².", "rev-vdW-DF2": -0.79, "r²SCAN+rVV10": -0.85, "optB88-vdW": -0.74, "BEEF-vdW": -0.66}, {"member": "bare Ta(110)", "note": "At 4.35 molecules per nm². A carboxylate has bent over, and binds through its carbon too, with two single C–O bonds. Its dipole is unlike the upright form's.", "rev-vdW-DF2": -1.19, "r²SCAN+rVV10": -1.37, "optB88-vdW": -1.12, "BEEF-vdW": -1.09}, {"member": "bare TiN(100)", "note": "At 4.48 molecules per nm².", "rev-vdW-DF2": 0.1, "r²SCAN+rVV10": 0.2, "optB88-vdW": 0.15, "BEEF-vdW": 0.26}, {"member": "bare W(110)", "note": "At 4.72 molecules per nm². A carboxylate has bent over, and binds through its carbon too, with two single C–O bonds. Its dipole is unlike the upright form's.", "rev-vdW-DF2": -0.62, "r²SCAN+rVV10": -0.74, "optB88-vdW": -0.53}]}]}